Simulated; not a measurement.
{"material": "amorphous Si₈₂Ta₁₂Y₆ oxynitride with 25% N", "family": "silicate, aluminate and oxynitride glasses", "design": {"Al": 0, "Mg": 0, "Sr": 0, "La": 0, "Y": 6, "Sc": 0, "Ta": 12, "Ti": 0, "nitrogen": 25}, "nominal_atomic_percent": {"Si": 29.24, "Ta": 4.28, "Y": 2.14, "O": 48.26, "N": 16.09}, "method": "One small cell of this glass, which a learned potential quenched from the melt. r²SCAN in the DFT code relaxed the atoms without spin, in a cell whose volume the potential had set, and HSE06 was run on the result. A gap lies between a cell's highest filled and lowest empty levels at Γ, so tail and defect states count. The formation energy is from the elements' crystals and O₂ and N₂ molecules, with no correction. The quench is many orders of magnitude faster than any real melt's, and the glass has no hydrogen or pores, so a deposited film may be denser or lighter. This composition may crystallise, unmix or lose nitrogen when it is really melted.", "check_against_measurements": "None of these values has been checked against measurements.", "atoms_in_the_cell": {"N": 13, "O": 38, "Si": 23, "Ta": 4, "Y": 1}, "shows_crystalline_order": false, "formation_energy_ev_per_atom": -2.368, "r2scan_gap_ev": 3.033, "hse06_gap_ev": 4.019, "relaxation": {"converged": true, "steps": 8, "energy_change_ev": -0.179, "largest_force_left_ev_per_angstrom": 0.045}, "structure_from_the_learned_potential": {"cubic_cell_side_angstrom": 10.303, "positions_angstrom": {"N": [[0.523, 0.882, 4.509], [3.544, 2.188, 2.581], [1.508, 6.839, 6.906], [5.574, 7.84, 0.406], [4.107, 6.715, 8.176], [9.119, 3.255, 4.223], [3.208, 10.132, 4.026], [4.002, 8.006, 5.702], [2.778, 1.722, 10.077], [1.675, 6.343, 1.973], [4.009, 7.715, 2.885], [8.955, 5.98, 6.078], [8.274, 10.223, 7.607]], "O": [[10.167, 3.753, 6.815], [8.402, 2.474, 8.086], [1.832, 0.113, 1.691], [4.656, 3.618, 5.712], [5.003, 8.958, 8.192], [7.768, 7.696, 4.373], [7.575, 2.259, 1.923], [4.454, 10.054, 1.693], [9.878, 8.496, 5.888], [7.972, 8.973, 9.955], [2.944, 4.126, 0.834], [6.546, 7.391, 6.737], [7.144, 1.296, 9.869], [9.615, 7.857, 8.274], [7.407, 4.044, 0.015], [0.271, 2.17, 1.968], [8.202, 10.275, 4.45], [9.815, 4.822, 0.693], [0.219, 1.204, 7.088], [5.232, 2.808, 0.524], [7.41, 8.889, 2.148], [2.86, 1.841, 5.687], [7.44, 3.79, 6.201], [10.283, 10.183, 9.674], [3.242, 8.308, 0.092], [3.37, 5.164, 3.801], [6.336, 3.226, 3.904], [5.862, 1.661, 7.616], [5.795, 9.402, 4.19], [0.398, 2.678, 9.332], [1.842, 7.399, 4.376], [7.853, 4.82, 2.472], [7.947, 6.647, 0.673], [2.881, 4.355, 7.659], [6.327, 5.639, 4.937], [1.432, 3.38, 4.061], [1.692, 6.024, 9.339], [1.873, 9.53, 6.179]], "Si": [[4.301, 8.816, 4.203], [10.076, 7.154, 6.854], [7.77, 3.338, 3.134], [2.083, 0.477, 5.125], [2.712, 6.608, 3.237], [9.084, 9.312, 8.865], [8.995, 4.218, 5.788], [3.662, 2.664, 0.88], [0.214, 2.349, 3.635], [7.431, 6.678, 5.557], [7.308, 9.092, 3.742], [3.214, 0.482, 2.467], [6.836, 2.576, 0.489], [7.227, 8.085, 0.738], [2.266, 7.941, 5.839], [7.298, 1.271, 8.218], [4.293, 8.455, 1.375], [2.573, 5.895, 7.956], [4.468, 7.919, 9.37], [8.242, 5.104, 0.925], [6.148, 4.075, 5.276], [9.987, 2.519, 7.886], [4.987, 7.744, 7.055]], "Ta": [[1.373, 5.181, 0.649], [9.493, 0.004, 5.878], [0.985, 1.237, 0.332], [3.283, 3.308, 4.21]], "Y": [[3.841, 2.433, 7.7]]}}, "structure_relaxed_by_dft": {"cubic_cell_side_angstrom": 10.303, "positions_angstrom": {"N": [[0.525, 0.886, 4.483], [3.528, 2.207, 2.596], [1.512, 6.821, 6.902], [5.601, 7.914, 0.411], [4.108, 6.769, 8.173], [9.097, 3.205, 4.243], [3.21, 10.127, 4.043], [3.982, 8.035, 5.717], [2.778, 1.735, 10.076], [1.651, 6.396, 1.947], [4.005, 7.737, 2.878], [8.934, 5.955, 6.104], [8.286, 10.172, 7.587]], "O": [[10.149, 3.737, 6.834], [8.375, 2.427, 8.033], [1.831, 0.131, 1.726], [4.641, 3.639, 5.703], [5.064, 8.987, 8.206], [7.787, 7.671, 4.371], [7.555, 2.233, 1.925], [4.459, 10.081, 1.711], [9.884, 8.434, 5.879], [8.01, 8.972, 9.967], [2.944, 4.151, 0.872], [6.547, 7.441, 6.721], [7.121, 1.284, 9.848], [9.627, 7.81, 8.28], [7.418, 4.02, 0.016], [0.266, 2.197, 1.958], [8.208, 10.259, 4.5], [9.821, 4.833, 0.653], [0.211, 1.189, 7.082], [5.223, 2.805, 0.524], [7.44, 8.902, 2.166], [2.847, 1.858, 5.658], [7.425, 3.784, 6.198], [0.024, 10.149, 9.638], [3.263, 8.333, 0.089], [3.356, 5.174, 3.74], [6.331, 3.24, 3.897], [5.846, 1.613, 7.594], [5.812, 9.388, 4.214], [0.356, 2.622, 9.341], [1.84, 7.41, 4.365], [7.883, 4.786, 2.465], [7.938, 6.636, 0.689], [2.878, 4.36, 7.718], [6.314, 5.644, 4.96], [1.408, 3.412, 4.028], [1.745, 6.106, 9.37], [1.827, 9.541, 6.171]], "Si": [[4.309, 8.82, 4.213], [10.075, 7.102, 6.867], [7.761, 3.313, 3.125], [2.066, 0.487, 5.112], [2.695, 6.643, 3.199], [9.115, 9.28, 8.861], [8.976, 4.187, 5.81], [3.65, 2.692, 0.879], [0.203, 2.345, 3.62], [7.416, 6.678, 5.568], [7.329, 9.082, 3.761], [3.215, 0.488, 2.489], [6.836, 2.56, 0.482], [7.254, 8.092, 0.754], [2.25, 7.944, 5.838], [7.289, 1.227, 8.201], [4.303, 8.485, 1.373], [2.595, 5.914, 7.994], [4.497, 7.961, 9.375], [8.258, 5.091, 0.919], [6.14, 4.068, 5.27], [9.969, 2.486, 7.893], [4.992, 7.788, 7.056]], "Ta": [[1.378, 5.202, 0.642], [9.523, 10.251, 5.891], [0.994, 1.214, 0.337], [3.251, 3.347, 4.188]], "Y": [[3.844, 2.442, 7.666]]}}, "run_times": ["a learned potential's quench at 7 K/ps in LAMMPS, 4 melts to a run, 4 runs (398 to 401 atoms): 4,101 to 5,139 s each on 4 vCPUs (AMD EPYC).", "a learned potential's quench of 6 small cells in LAMMPS (81 atoms): 330 s on 4 vCPUs (AMD EPYC).", "r²SCAN relaxation, 6 runs (79 to 81 atoms): 27 to 188 s each on 16 vCPUs (AMD EPYC, Intel Xeon).", "r²SCAN single point, 6 runs (79 to 81 atoms): 6 to 13 s each on 16 vCPUs (AMD EPYC, Intel Xeon).", "HSE06 single point, 6 runs (79 to 81 atoms): 12 to 26 s each on 16 vCPUs (AMD EPYC)."]}